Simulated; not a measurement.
{"material": "Cmcm CaTi₂O₄(001) on P6₃/mmc MoSe₂(0001)", "family": "metals on semiconductors and insulators", "design": {"substrate": "MoSe2", "film": "CaTi2O4", "fit": 1}, "method": "One abrupt interface between two stoichiometric slabs in vacuum, at 0 K, with the film strained to the substrate. Indices are on the axes of each space group's standard setting. Each crystal was relaxed beforehand in r²SCAN+rVV10 in VASP. The learned potential PET-MAD ranked its faces and endings, and with D3 chose the arrangement, and but for magnetic metals and some other magnets set the film's thinning and inner displacements and each slab's far face, which DFT holds as they are. r²SCAN+rVV10 in our DFT code (PAW, 480 eV, dipole correction) relaxed up to 6 Å on each side of the interface, and the same atoms of each slab alone, for up to three pairs of endings. The values are those of the pair with the highest work of separation less the cost of its two cuts, which is the potential's less what the bare slabs gain in DFT. Band edges are those of the unstrained bulk crystals in HSE06, plus any spin–orbit shift from r²SCAN in VASP, lined up by the atoms' potentials in each slab's middle, and followed to the interface along any field there.", "check_against_measurements": {"summary": "The barriers were compared with published measurements on 249 pairs, whatever face was measured and with a pair's two barriers related by its measured gap, and were 0.45 eV off for electrons and 0.53 for holes (root mean square), with the largest misses on wide gaps. Their differences between two substrates under one metal beat predicting none, though for electrons only narrowly without the gaps of over 5 eV, but those between two metals on one substrate didn't: they were 0.44 eV off against 0.38, though 70% of those measured at 0.2 eV or more had the right sign. The works were compared with those of 62 pairs, mostly from liquid drops on ceramics or glass and then raised by 28% (the median by which the solid metals' calculated surface energies exceed their liquids' measured surface tensions), and were 0.76 J/m² too high on average, most of all on nitrides, SiC and diamond, and their differences were worse than predicting none (1.04 against 0.54 J/m²). The dipole is unchecked. Where two metals' barriers were calculated to differ by 0.65 eV or more, the measured difference was typically a third of that, so a ranking of metals is the calculation's, and may not hold in real contacts. The 25 electron barriers that were calculated at 0.6 eV or less, with 1.5 eV or more for holes, were 0.5 eV too low on average. About a fifth of the library was added after this comparison: most of its magnets, ordered alloys and semimetals, every crystal of over 24 atoms, and those with Pr, Nd or a noble gas. Eleven electron barriers with those metals, seven of them Cr's, were then 0.77 eV off, or 0.43 without Cr on BN, which was 2.2 eV too low. Three more were stopped unfinished.", "properties": {"electron barrier": {"bar": "missed, with an error in a change of substrate of 0.63 eV, against a bar of 0.40 and 1.31 for predicting no change", "least_change_taken_as_resolved": "0.65 eV"}, "hole barrier": {"bar": "missed, with an error in a change of substrate of 0.80 eV, against a bar of 0.40 and 1.71 for predicting no change", "least_change_taken_as_resolved": "0.8 eV"}}, "failed": {"a barrier's change between two metals on one substrate": "an error of 0.44 eV, against a bar of 0.40 and 0.38 for predicting no change", "work of separation": "an error in a change of 1.04 J/m², against a bar of 0.45 and 0.54 for predicting no change"}}, "known_limit": "Against measurements of liquid metals on crystals with a gap, this method's works of separation did worse than predicting no change. They are those of ideal, clean faces, and can be many times the measured ones, above all on diamond, SiC and nitrides.", "warnings": ["Nothing tests how far the two crystals would react in time, or whether this interface could be grown. Other faces, endings or oxygen contents can give very different values."], "substrate": {"formula": "MoSe2", "space_group": "P6_3/mmc", "lattice_lengths_A": [3.31, 3.31, 13.126], "face": "(0001)", "cells_in_the_ending": 1, "outer_planes_before_relaxing": "Se, Mo at 1.7 Å", "on_the_relaxed_bare_face": "each element's outermost atom lies at a depth of 0.0 Å for Se and 1.7 Å for Mo", "hse06_gap_eV": 1.4, "r2scan_rvv10_gap_without_spin_orbit_coupling_eV": 1.0, "spin_orbit_coupling_included": true, "bare_ionisation_energy_eV": 5.4, "bare_electron_affinity_eV": 4.0}, "film": {"formula": "CaTi2O4", "space_group": "Cmcm", "lattice_lengths_A": [3.07, 9.7, 10.027], "face": "(001)", "cells_in_the_ending": 1, "outer_planes_before_relaxing": "CaO, O at 1.4 Å, Ti at 1.9 Å, O at 2.5 Å", "on_the_relaxed_bare_face": "each element's outermost atom lies at a depth of 0.0 Å for Ca, 0.2 Å for O and 1.9 Å for Ti", "note": "The lattice lengths are the unstrained crystal's, and the bare levels the strained film's.", "bare_work_function_eV": 3.0}, "fit": "4 cells of CaTi₂O₄(001) on 6 of MoSe₂(0001), with [3-10] along [11-20], in 56.9 Å² and 156 atoms; the film is strained by −0.9% and −3.5% in the plane and +2.0% along its normal", "values": {"electron_barrier_eV": 0.46, "hole_barrier_eV": 0.94, "work_of_separation_J_per_m2": 1.18, "shortest_distance_across_A": 2.94, "interface_dipole_eV": -1.47}, "standard_errors": {}, "definitions": {"electron_barrier_eV": "The substrate's conduction edge less the Fermi level.", "hole_barrier_eV": "The Fermi level less the substrate's valence edge.", "work_of_separation_J_per_m2": "The energy to part the interface into two relaxed slabs, with the film still strained.", "shortest_distance_across_A": "The shortest distance between an atom of the substrate and one of the film.", "interface_dipole_eV": "How far joining raises the film's levels against the substrate's, from where a common vacuum level puts them."}, "search": ["the learned potential PET-MAD, with D3's dispersion, relaxed 32 placings of 2 pairs of endings, and has a work of separation of 1.39 J/m² for this one", "MoSe₂ ends, before relaxing and in one cell of its face, in Se, Mo at 1.7 Å", "CaTi₂O₄ ends, before relaxing and in one cell of its face, in CaO, O at 1.4 Å, Ti at 1.9 Å, O at 2.5 Å"], "other_endings": ["in the same DFT with CaTi₂O₄ ending in O, Ti at 0.4 Å, O at 1.1 Å, Ti at 1.7 Å, which ranks 0.51 J/m² behind: electron barrier 0.34 eV, hole barrier 1.06 eV, dipole −1.47 eV and work of separation 0.65 J/m², with a bare work function of 2.87 eV for CaTi₂O₄ and O–Se nearest across (its joined cell's furthest atom, of Ti, moved 0.19 Å)"], "bonding": "shortest distance across 2.94 Å (Ca–Se, the film's atom first); contacts within 1.17 times their covalent radii and 0.7 Å of both atoms' shortest: Ca–Se 14.1 per nm² at 2.94–3.26 Å", "structure": {"cell_A": [[-6.62, 0.0, 0.0], [1.655, -8.6, 0.0], [0.0, 0.0, 53.76]], "symbols": "Se Mo Se Se Mo Se Se Mo Se Se Mo Se Se Mo Se Se Mo Se Se Mo Se Se Mo Se Se Mo Se Se Mo Se Se Mo Se Se Mo Se Se Mo Se Se Mo Se Se Mo Se Se Mo Se Se Mo Se Se Mo Se Se Mo Se Se Mo Se Se Mo Se Se Mo Se Se Mo Se Se Mo Se O Ti O Ti O Ca O O Ti O Ti O Ca O O Ti O Ti O Ca O O Ti O Ti O Ca O O Ti O Ti O Ca O O Ti O Ti O Ca O O Ti O Ti O Ca O O Ti O Ti O Ca O O Ti O Ti O Ca O O Ti O Ti O Ca O O Ti O Ti O Ca O O Ti O Ti O Ca O", "substrate_atoms": 72, "positions_from_the_learned_potential_A": [[-1.65, -4.78, 7.1], [-3.31, -3.82, 8.75], [-1.65, -4.78, 10.4], [-3.31, -3.82, 13.69], [-1.66, -4.78, 15.34], [-3.31, -3.82, 17.0], [-1.66, -4.78, 20.25], [-3.31, -3.82, 21.91], [-1.66, -4.78, 23.57], [-3.29, -3.82, 26.84], [-1.64, -4.76, 28.51], [-3.29, -3.8, 30.14], [-3.31, -1.91, 7.1], [-4.96, -0.96, 8.75], [-3.31, -1.91, 10.4], [-4.96, -0.96, 13.69], [-3.31, -1.91, 15.34], [-4.96, -0.96, 17.0], [-3.31, -1.91, 20.25], [-4.96, -0.96, 21.91], [-3.31, -1.91, 23.57], [-4.95, -0.94, 26.83], [-3.32, -1.9, 28.49], [-4.93, -0.92, 30.17], [-4.96, -4.78, 7.1], [0.0, -3.82, 8.75], [-4.96, -4.78, 10.4], [-0.0, -3.82, 13.69], [-4.96, -4.78, 15.34], [-0.0, -3.82, 17.0], [-4.96, -4.78, 20.25], [-0.0, -3.82, 21.91], [-4.96, -4.78, 23.57], [0.02, -3.81, 26.85], [-4.94, -4.78, 28.51], [0.02, -3.83, 30.17], [0.0, -1.91, 7.1], [-1.65, -0.96, 8.75], [0.0, -1.91, 10.4], [-1.66, -0.96, 13.69], [-0.0, -1.91, 15.34], [-1.66, -0.96, 17.0], [-0.0, -1.91, 20.25], [-1.66, -0.96, 21.91], [-0.0, -1.91, 23.57], [-1.63, -0.94, 26.86], [0.05, -1.9, 28.52], [-1.64, -0.98, 30.13], [0.0, -7.64, 7.1], [-1.65, -6.69, 8.75], [0.0, -7.65, 10.4], [-1.66, -6.69, 13.69], [-0.0, -7.64, 15.34], [-1.66, -6.69, 17.0], [-0.0, -7.64, 20.25], [-1.66, -6.69, 21.91], [-0.0, -7.64, 23.57], [-1.62, -6.68, 26.86], [0.05, -7.62, 28.52], [-1.64, -6.7, 30.12], [-3.31, -7.64, 7.1], [-4.96, -6.69, 8.75], [-3.31, -7.65, 10.4], [-4.96, -6.69, 13.69], [-3.31, -7.64, 15.34], [-4.96, -6.69, 17.0], [-3.31, -7.64, 20.25], [-4.96, -6.69, 21.91], [-3.31, -7.64, 23.57], [-4.95, -6.67, 26.83], [-3.31, -7.64, 28.5], [-4.92, -6.66, 30.2], [-1.27, -3.17, 46.66], [-1.47, -1.31, 46.07], [0.09, -7.97, 45.57], [-2.11, -3.92, 44.98], [-2.12, -1.9, 44.43], [-0.27, -2.24, 43.02], [-2.51, -4.28, 43.06], [-2.1, -1.87, 41.6], [-2.09, -3.9, 41.19], [0.15, -7.93, 40.51], [-1.35, -1.22, 39.84], [-1.34, -3.25, 39.43], [-3.14, -2.86, 37.95], [-0.92, -0.83, 37.96], [-1.3, -3.21, 36.51], [-1.35, -1.23, 36.1], [0.17, -7.91, 35.5], [-2.08, -3.91, 34.7], [-2.07, -1.88, 34.28], [-0.22, -2.21, 32.74], [-2.66, -4.44, 33.1], [-3.33, -1.02, 46.66], [-1.88, -7.76, 46.07], [-1.98, -5.82, 45.57], [-4.18, -1.77, 44.98], [-2.53, -8.35, 44.43], [-2.34, -0.09, 43.02], [-4.58, -2.13, 43.06], [-2.51, -8.32, 41.6], [-4.16, -1.75, 41.19], [-1.92, -5.78, 40.51], [-1.76, -7.67, 39.84], [-3.4, -1.1, 39.43], [-5.21, -0.71, 37.95], [-1.34, -7.28, 37.96], [-3.37, -1.07, 36.51], [-1.76, -7.68, 36.11], [-1.9, -5.76, 35.53], [-4.14, -1.78, 34.71], [-2.48, -8.34, 34.31], [-2.27, -0.04, 32.85], [-4.67, -2.29, 33.08], [0.8, -5.32, 46.66], [0.6, -3.46, 46.07], [-6.12, -1.52, 45.57], [-0.04, -6.07, 44.98], [-0.05, -4.05, 44.43], [-4.83, -4.38, 43.02], [-0.44, -6.42, 43.06], [-0.03, -4.02, 41.6], [-0.02, -6.05, 41.19], [-6.06, -1.48, 40.51], [-5.9, -3.37, 39.84], [0.73, -5.4, 39.43], [-1.07, -5.01, 37.95], [-5.47, -2.98, 37.96], [0.76, -5.36, 36.52], [-5.9, -3.37, 36.1], [-6.02, -1.46, 35.52], [-0.02, -6.04, 34.74], [-0.02, -4.01, 34.29], [-4.86, -4.47, 32.71], [-0.54, -6.48, 33.09], [-3.75, -7.47, 46.66], [-3.95, -5.61, 46.07], [-4.05, -3.67, 45.57], [-4.59, -8.22, 44.98], [-4.6, -6.2, 44.43], [-2.76, -6.53, 43.02], [1.63, -8.57, 43.06], [-4.58, -6.17, 41.6], [-4.57, -8.2, 41.19], [-3.99, -3.63, 40.51], [-3.83, -5.52, 39.84], [-3.82, -7.55, 39.43], [1.0, -7.16, 37.95], [-3.4, -5.13, 37.96], [-3.79, -7.51, 36.52], [-3.84, -5.52, 36.1], [-3.95, -3.61, 35.54], [-4.57, -8.21, 34.75], [-4.58, -6.17, 34.32], [-2.78, -6.6, 32.82], [-0.07, -0.04, 33.07]], "relaxed_positions_A": [[-1.65, -4.78, 7.1], [-3.31, -3.82, 8.75], [-1.65, -4.78, 10.4], [-3.31, -3.82, 13.69], [-1.66, -4.78, 15.34], [-3.31, -3.82, 17.0], [-1.66, -4.78, 20.25], [-3.31, -3.82, 21.91], [-1.66, -4.78, 23.57], [-3.31, -3.88, 26.77], [-1.67, -4.8, 28.46], [-3.31, -3.86, 30.1], [-3.31, -1.91, 7.1], [-4.96, -0.96, 8.75], [-3.31, -1.91, 10.4], [-4.96, -0.96, 13.69], [-3.31, -1.91, 15.34], [-4.96, -0.96, 17.0], [-3.31, -1.91, 20.25], [-4.96, -0.96, 21.91], [-3.31, -1.91, 23.57], [-4.97, -0.98, 26.79], [-3.35, -1.99, 28.44], [-4.95, -0.96, 30.12], [-4.96, -4.78, 7.1], [0.0, -3.82, 8.75], [-4.96, -4.78, 10.4], [0.0, -3.82, 13.69], [-4.96, -4.78, 15.34], [0.0, -3.82, 17.0], [-4.96, -4.78, 20.25], [0.0, -3.82, 21.91], [-4.96, -4.78, 23.57], [0.01, -3.85, 26.82], [-4.93, -4.88, 28.46], [0.01, -3.86, 30.11], [0.0, -1.91, 7.1], [-1.65, -0.96, 8.75], [0.0, -1.91, 10.4], [-1.66, -0.96, 13.69], [0.0, -1.91, 15.34], [-1.66, -0.96, 17.0], [0.0, -1.91, 20.25], [-1.66, -0.96, 21.91], [0.0, -1.91, 23.57], [-1.67, -0.96, 26.83], [0.01, -1.92, 28.46], [-1.69, -1.01, 30.1], [0.0, -7.64, 7.1], [-1.65, -6.69, 8.75], [0.0, -7.65, 10.4], [-1.66, -6.69, 13.69], [0.0, -7.64, 15.34], [-1.66, -6.69, 17.0], [0.0, -7.64, 20.25], [-1.66, -6.69, 21.91], [0.0, -7.64, 23.57], [-1.63, -6.76, 26.85], [0.17, -7.61, 28.47], [-1.65, -6.77, 30.04], [-3.31, -7.64, 7.1], [-4.96, -6.69, 8.75], [-3.31, -7.65, 10.4], [-4.96, -6.69, 13.69], [-3.31, -7.64, 15.34], [-4.96, -6.69, 17.0], [-3.31, -7.64, 20.25], [-4.96, -6.69, 21.91], [-3.31, -7.64, 23.57], [-4.95, -6.69, 26.69], [-3.44, -7.64, 28.45], [-4.91, -6.66, 30.28], [-1.28, -3.14, 46.67], [-1.49, -1.28, 46.08], [0.07, -7.94, 45.57], [-2.13, -3.89, 44.99], [-2.14, -1.87, 44.44], [-0.29, -2.2, 43.03], [-2.53, -4.24, 43.06], [-2.11, -1.84, 41.6], [-2.11, -3.87, 41.19], [0.13, -7.9, 40.52], [-1.36, -1.19, 39.84], [-1.35, -3.22, 39.43], [-3.16, -2.83, 37.96], [-0.94, -0.8, 37.96], [-1.32, -3.18, 36.51], [-1.36, -1.2, 36.1], [0.17, -7.87, 35.53], [-2.11, -3.88, 34.7], [-2.1, -1.86, 34.27], [-0.28, -2.22, 32.69], [-2.69, -4.42, 33.11], [-3.35, -0.99, 46.67], [-1.9, -7.73, 46.08], [-2.0, -5.79, 45.57], [-4.19, -1.74, 44.99], [-2.55, -8.32, 44.44], [-2.36, -0.06, 43.03], [-4.6, -2.1, 43.06], [-2.53, -8.29, 41.6], [-4.17, -1.72, 41.19], [-1.94, -5.75, 40.52], [-1.78, -7.64, 39.84], [-3.42, -1.07, 39.43], [-5.23, -0.68, 37.96], [-1.35, -7.25, 37.96], [-3.39, -1.04, 36.5], [-1.78, -7.65, 36.11], [-1.9, -5.72, 35.56], [-4.17, -1.75, 34.7], [-2.52, -8.32, 34.29], [-2.33, -0.05, 32.8], [-4.72, -2.29, 33.09], [0.79, -5.29, 46.67], [0.58, -3.43, 46.08], [-6.14, -1.49, 45.57], [-0.06, -6.04, 44.99], [-0.07, -4.02, 44.44], [-4.84, -4.35, 43.03], [-0.46, -6.39, 43.06], [-0.05, -3.99, 41.6], [-0.04, -6.02, 41.19], [-6.08, -1.45, 40.52], [-5.91, -3.34, 39.84], [0.72, -5.37, 39.43], [-1.09, -4.98, 37.96], [-5.49, -2.95, 37.96], [0.75, -5.33, 36.52], [-5.92, -3.34, 36.1], [-6.02, -1.42, 35.55], [-0.05, -6.02, 34.73], [-0.05, -3.99, 34.28], [-4.9, -4.46, 32.69], [-0.58, -6.48, 33.1], [-3.77, -7.44, 46.67], [-3.97, -5.58, 46.08], [-4.07, -3.64, 45.57], [-4.61, -8.19, 44.99], [-4.62, -6.17, 44.44], [-2.77, -6.5, 43.03], [1.61, -8.54, 43.06], [-4.6, -6.14, 41.6], [-4.59, -8.17, 41.19], [-4.01, -3.6, 40.52], [-3.85, -5.49, 39.84], [-3.84, -7.52, 39.43], [0.98, -7.13, 37.96], [-3.42, -5.1, 37.96], [-3.8, -7.48, 36.51], [-3.85, -5.49, 36.11], [-3.96, -3.57, 35.56], [-4.59, -8.19, 34.73], [-4.6, -6.15, 34.3], [-2.81, -6.58, 32.77], [-0.13, -0.06, 33.08]], "largest_force_eV_per_A": 0.04}, "run_times": ["structure search with the learned potential PET-MAD and D3 (156 atoms): 238 s on 16 vCPUs (AMD EPYC).", "r²SCAN+rVV10 potentials and edges of a bulk crystal in our DFT code (6 atoms): 5 s on 16 vCPUs (AMD EPYC).", "HSE06 band edges of a bulk crystal in our DFT code (6 atoms): 9 s on 16 vCPUs (AMD EPYC).", "r²SCAN+rVV10 relaxation of a slab in our DFT code, 2 runs (72 to 156 atoms): 116 to 1,519 s each on 16 vCPUs (AMD EPYC).", "r²SCAN+rVV10 single point of a slab in our DFT code (156 atoms): 339 s on 60 vCPUs (Intel Xeon).", "r²SCAN+rVV10 single point of a slab in our DFT code (72 atoms): 153 s on 16 vCPUs (AMD EPYC).", "r²SCAN+rVV10 relaxation of a slab in our DFT code, 3 runs (84 to 156 atoms): 290 to 5,981 s each on 16 vCPUs (AMD EPYC).", "r²SCAN+rVV10 single point of a slab in our DFT code, 2 runs (84 atoms): 278 to 314 s each on 16 vCPUs (AMD EPYC, Intel Xeon).", "r²SCAN+rVV10 single point of a slab in our DFT code (156 atoms): 2,033 s on 60 vCPUs (Intel Xeon)."]}